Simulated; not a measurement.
{"formula": "SrYO(BO3)", "space_group": "Pnma", "property": "elastic stiffness", "method": {"name": "r²SCAN, from the stresses under strains of about 1% with the atoms relaxed, at 0 K", "program": "dft", "known_error": "In our tests of r²SCAN on semiconductors and insulators without moments, the bulk modulus was typically 6% from the measured one (167 crystals), and the shear modulus 4%, mostly too high (57)."}, "notes": ["The constants are the independent ones, in Voigt's notation, with x along a and y in the plane of a and b.", "The first three moduli are a polycrystal's, as Hill's means of Reuss's and Voigt's bounds, and they give the sound speeds and the Debye temperature. The hydrostatic bulk modulus is a single crystal's, in the limit of zero pressure. The minimum conductivity is Cahill's estimate of what vibrations alone would carry in the same solid fully disordered, at high temperature, and isn't the crystal's.", "An elastically stable crystal can still have unstable vibrations.", "The remaining notes are on the crystal's structure and ground state.", "The gap in r²SCAN is typically 20 to 30% too narrow, by our tests."], "structure": {"cell": {"a": 10.925, "b": 3.643, "c": 9.628}, "sites": [["Sr", "4c", 0.0843, 0.25, 0.1561], ["Y", "4c", 0.1097, 0.25, 0.5828], ["B", "4c", 0.2059, 0.25, 0.8645], ["O", "4c", 0.0019, 0.25, 0.3855], ["O", "4c", 0.0786, 0.25, 0.8605], ["O", "4c", 0.2655, 0.25, 0.9907], ["O", "4c", 0.2701, 0.25, 0.7406]], "relaxed_in": "r²SCAN", "starting_structure": "a guess, made by putting other elements into another crystal's structure, and relaxing or resizing it with learned potentials"}, "values": {"bulk_modulus_GPa": 102, "shear_modulus_GPa": 45.7, "young_modulus_GPa": 119, "poisson_ratio": 0.31, "elastically_stable": true, "elastic_constants_GPa": {"C11": 192, "C12": 77.3, "C13": 74.7, "C22": 153, "C23": 56.4, "C33": 169, "C44": 29.4, "C55": 78.4, "C66": 33.1}, "density_g_per_cm3": 4.36, "hydrostatic_bulk_modulus_GPa": 101, "bulk_modulus_bounds_GPa": [101, 103], "shear_modulus_bounds_GPa": [42.8, 48.6], "universal_anisotropy_index": 0.7, "bulk_over_shear_modulus": 2.24, "young_moduli_along_x_y_z_GPa": [139, 117, 134], "linear_compressibilities_along_x_y_z_per_TPa": [2.14, 4.12, 3.6], "longitudinal_sound_speed_km_per_s": 6.12, "transverse_sound_speed_km_per_s": 3.24, "mean_sound_speed_km_per_s": 3.62, "debye_temperature_K": 451, "minimum_lattice_thermal_conductivity_W_per_m_K": 1.2}, "ground_state": {"method": "r²SCAN", "program": "dft", "energy_above_hull_meV_per_atom": 0, "magnetic_order": "none"}, "run_times": {"this_property": ["r²SCAN relaxation in a fixed cell for the elastic constants, 7 runs (28 atoms, 60 k-points): from 10 s (1 step) to 25 s (5 steps) on 16 vCPUs (AMD EPYC), summing to 2.4 min."]}}